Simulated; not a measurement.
{"material": "P-3m1 Ba₅Ta₄O₁₅(0001) on P4₂/mnm MnF₂(101)", "family": "junctions of semiconductors and insulators", "design": {"substrate": "MnF2", "film": "Ba5Ta4O15", "fit": 1}, "method": "One abrupt interface between two stoichiometric slabs in vacuum, at 0 K, with the film strained to the substrate. Indices are on the axes of each space group's standard setting. Each crystal was relaxed beforehand in r²SCAN+rVV10 in VASP. The learned potential PET-MAD ranked its faces and endings, and with D3 chose the arrangement, and but for magnetic metals and some other magnets set the film's thinning and inner displacements and each slab's far face, which DFT holds as they are. r²SCAN+rVV10 in our DFT code (PAW, 480 eV, dipole correction) relaxed up to 6 Å on each side of the interface, and the same atoms of each slab alone, for up to three pairs of endings. The values are those of the pair with the highest work of separation less the cost of its two cuts, which is the potential's less what the bare slabs gain in DFT. Band edges are those of the unstrained bulk crystals in HSE06, plus any spin–orbit shift from r²SCAN in VASP, lined up by the atoms' potentials in each slab's middle, and followed to the interface along any field there.", "check_against_measurements": {"summary": "The valence offsets were compared with published measurements on 103 pairs, whatever face was measured, and the conduction offsets on 40, many of them derived from measured gaps. They were 0.91 and 0.93 eV off (root mean square). Half of the valence offsets were within 0.38 eV, but 19 missed by over 1 eV, and the worst by 3.9 eV. Sorted afterwards, those with a face that is said to be made neutral by a partly filled plane, or with a warning of a field, did no better than predicting no change, and those with a gap of over 6 eV were about 1.2 eV off. The work and the dipole are unchecked. About a fifth of the library was added after this comparison: most of its magnets, ordered alloys and semimetals, every crystal of over 24 atoms, and those with Pr, Nd or a noble gas.", "properties": {"valence offset": {"bar": "missed, with a mean error in a change of 0.92 eV, against a bar of 0.35 and 1.76 for predicting no change", "least_change_taken_as_resolved": "0.95 eV"}, "conduction offset": {"bar": "missed, with a mean error in a change of 0.70 eV, against a bar of 0.35 and 1.42 for predicting no change", "least_change_taken_as_resolved": "0.95 eV"}}}, "warnings": ["HSE06 can miss a magnet's gap by over 1 eV. It makes those of iron(III)'s and chromium(III)'s oxides too wide, and those of manganese(II)'s compounds too narrow.", "Nothing tests how far the two crystals would react in time, or whether this interface could be grown. Other faces, endings or oxygen contents can give very different values."], "substrate": {"formula": "MnF2", "space_group": "P4_2/mnm", "lattice_lengths_A": [4.835, 4.835, 3.29], "face": "(101)", "cells_in_the_ending": 1, "outer_planes_before_relaxing": "F₂, Mn₂ at 0.8 Å, F₂ at 1.7 Å, F₂ at 2.7 Å", "on_the_relaxed_bare_face": "each element's outermost atom lies at a depth of 0.0 Å for F and 0.8 Å for Mn", "space_group_note": "The group is that without the spins. The cell was relaxed in a magnetic order of lower symmetry.", "hse06_gap_eV": 4.82, "r2scan_rvv10_gap_without_spin_orbit_coupling_eV": 2.88, "spin_orbit_coupling_included": false, "bare_ionisation_energy_eV": 7.04, "bare_electron_affinity_eV": 2.23}, "film": {"formula": "Ba5Ta4O15", "space_group": "P-3m1", "lattice_lengths_A": [5.779, 5.779, 11.782], "face": "(0001)", "cells_in_the_ending": 1, "outer_planes_before_relaxing": "Ba, O₃ at 0.5 Å, Ta at 1.4 Å, BaO₃ at 2.8 Å", "on_the_relaxed_bare_face": "each element's outermost atom lies at a depth of 0.0 Å for Ba, 0.3 Å for O and 1.2 Å for Ta", "note": "The lattice lengths are the unstrained crystal's, and the bare levels the strained film's.", "hse06_gap_eV": 4.35, "r2scan_rvv10_gap_without_spin_orbit_coupling_eV": 3.53, "spin_orbit_coupling_included": true, "bare_ionisation_energy_eV": 5.61, "bare_electron_affinity_eV": 1.26}, "fit": "2 cells of Ba₅Ta₄O₁₅(0001) on 2 of MnF₂(101), with [11-20] along [10-1], in 56.6 Å² and 180 atoms; the film is strained by +1.2% and −3.4% in the plane and +1.2% along its normal", "values": {"valence_offset_eV": 0.88, "conduction_offset_eV": 0.41, "work_of_separation_J_per_m2": 0.51, "shortest_distance_across_A": 2.76, "interface_dipole_eV": -0.55, "alignment": "staggered (type II), with the lower conduction edge in MnF₂ and the higher valence edge in Ba₅Ta₄O₁₅"}, "standard_errors": {}, "definitions": {"valence_offset_eV": "The film's valence edge less the substrate's.", "conduction_offset_eV": "The film's conduction edge less the substrate's.", "work_of_separation_J_per_m2": "The energy to part the interface into two relaxed slabs, with the film still strained.", "shortest_distance_across_A": "The shortest distance between an atom of the substrate and one of the film.", "interface_dipole_eV": "How far joining raises the film's levels against the substrate's, from where a common vacuum level puts them."}, "search": ["the learned potential PET-MAD, with D3's dispersion, relaxed 32 placings, and has a work of separation of 0.77 J/m² for this one", "MnF₂ ends, before relaxing and in one cell of its face, in F₂, Mn₂ at 0.8 Å, F₂ at 1.7 Å, F₂ at 2.7 Å", "Ba₅Ta₄O₁₅ ends, before relaxing and in one cell of its face, in Ba, O₃ at 0.5 Å, Ta at 1.4 Å, BaO₃ at 2.8 Å", "the potential has no spin, and was given Zn in place of Mn", "in the search, magnetic MnF₂ kept its bulk's structure throughout"], "other_endings": [], "bonding": "shortest distance across 2.76 Å (Ba–F, the film's atom first); contacts within 1.17 times their covalent radii and 0.7 Å of both atoms' shortest: Ba–F 7.1 per nm² at 2.76–2.83 Å", "magnetism": ["bulk MnF₂ is antiferromagnetic, with 4.6 µB on Mn, which came lowest from 7 collinear starts in VASP's r²SCAN before it was relaxed, by 15 meV for each magnetic atom; longer and non-collinear orders weren't tried, and the real crystal's may differ", "in our DFT code's spheres, which differ from VASP's, its magnetic atoms nearest the interface have 4.1 µB on Mn, against 4.1 µB on Mn at the bare face; inside the slab they have 4.2 µB on Mn", "MnF₂'s cells are counted as magnetic ones, and its slab's moments needn't cancel", "with spins started as in the bulk, the joined cell has 0.0 µB, and its parts 0.0"], "moments_of_the_structures_atoms_bohr_magnetons": [0.0, -0.0, 4.17, -4.17, -0.03, 0.03, -0.03, 0.03, 4.2, -4.2, -0.03, 0.03, -0.03, 0.03, 4.2, -4.2, -0.03, 0.03, -0.03, 0.03, 4.2, -4.2, -0.03, 0.03, -0.03, 0.03, 4.2, -4.2, -0.02, 0.03, -0.02, 0.02, 4.2, -4.18, -0.03, 0.04, -0.02, 0.02, 4.12, -4.11, 0.0, 0.01, 0.0, -0.0, 4.17, -4.17, -0.03, 0.03, -0.03, 0.03, 4.2, -4.2, -0.03, 0.03, -0.03, 0.03, 4.2, -4.2, -0.03, 0.03, -0.03, 0.03, 4.2, -4.2, -0.03, 0.03, -0.03, 0.03, 4.2, -4.2, -0.03, 0.02, -0.03, 0.03, 4.18, -4.2, -0.04, 0.03, -0.02, 0.02, 4.08, -4.08, -0.01, -0.0, 0.0, -0.0, 0.0, 0.0, -0.0, 0.0, -0.0, -0.0, 0.0, -0.0, 0.0, -0.0, -0.0, 0.0, 0.0, -0.0, -0.0, -0.0, 0.0, -0.0, -0.0, -0.0, -0.0, 0.0, -0.0, -0.0, 0.0, 0.0, 0.0, -0.0, -0.0, 0.0, 0.0, 0.0, 0.0, -0.0, -0.0, -0.0, 0.0, -0.0, 0.0, 0.0, -0.0, 0.0, 0.0, -0.0, 0.0, -0.0, -0.0, -0.0, -0.0, -0.0, -0.0, -0.0, 0.0, -0.0, 0.0, 0.0, 0.0, 0.0, 0.0, -0.0, -0.0, 0.0, -0.0, 0.0, 0.0, 0.0, 0.0, -0.0, -0.0, -0.0, 0.0, 0.0, 0.0, 0.0, -0.0, 0.0, 0.0, 0.0, 0.0, 0.0, 0.0, 0.0, 0.0, -0.0, 0.0, -0.0, 0.0, 0.0, -0.0, 0.0, -0.0, 0.0, -0.0, 0.0], "structure": {"cell_A": [[0.0, 5.848, 0.0], [-9.671, 0.0, 0.0], [0.0, 0.0, 56.0]], "symbols": "F F Mn Mn F F F F Mn Mn F F F F Mn Mn F F F F Mn Mn F F F F Mn Mn F F F F Mn Mn F F F F Mn Mn F F F F Mn Mn F F F F Mn Mn F F F F Mn Mn F F F F Mn Mn F F F F Mn Mn F F F F Mn Mn F F F F Mn Mn F F Ba O O O Ta Ba O O O Ta Ba O O O Ta O O O Ba Ta O O O Ba Ba O O O Ta Ba O O O Ta Ba O O O Ta O O O Ba Ta O O O Ba Ba O O O Ta Ba O O O Ta Ba O O O Ta O O O Ba Ta O O O Ba Ba O O O Ta Ba O O O Ta Ba O O O Ta O O O Ba Ta O O O Ba", "substrate_atoms": 84, "positions_from_the_learned_potential_A": [[-3.37, 4.04, 6.84], [-3.89, 1.11, 6.84], [-0.0, 5.25, 7.66], [-2.42, 2.33, 7.66], [-1.47, 0.62, 8.49], [-0.95, 3.55, 8.49], [-3.37, 2.19, 9.56], [-3.89, 5.11, 9.56], [-0.0, 3.4, 10.38], [-2.42, 0.48, 10.38], [-1.47, 4.62, 11.21], [-0.95, 1.69, 11.21], [-3.37, 0.34, 12.28], [-3.89, 3.26, 12.28], [0.0, 1.55, 13.1], [-2.42, 4.48, 13.1], [-1.47, 2.77, 13.93], [-0.95, 5.69, 13.93], [-3.37, 4.34, 15.0], [-3.89, 1.41, 15.0], [0.0, 5.55, 15.82], [-2.42, 2.63, 15.82], [-1.47, 0.92, 16.65], [-0.95, 3.84, 16.65], [-3.37, 2.49, 17.72], [-3.89, 5.41, 17.72], [0.0, 3.7, 18.54], [-2.42, 0.78, 18.54], [-1.47, 4.92, 19.37], [-0.95, 1.99, 19.37], [-3.37, 0.64, 20.44], [-3.89, 3.56, 20.44], [0.0, 1.85, 21.26], [-2.42, 4.77, 21.26], [-1.47, 3.07, 22.09], [-0.95, 0.14, 22.09], [-3.37, 4.63, 23.16], [-3.89, 1.71, 23.16], [-4.84, -0.0, 23.98], [-2.42, 2.92, 23.98], [-1.47, 1.22, 24.81], [-0.95, 4.14, 24.81], [-8.2, 4.04, 6.84], [-8.72, 1.11, 6.84], [-4.84, 5.25, 7.66], [-7.25, 2.33, 7.66], [-6.31, 0.62, 8.49], [-5.78, 3.55, 8.49], [-8.2, 2.19, 9.56], [-8.72, 5.11, 9.56], [-4.84, 3.4, 10.38], [-7.25, 0.48, 10.38], [-6.31, 4.62, 11.21], [-5.78, 1.69, 11.21], [-8.2, 0.34, 12.28], [-8.72, 3.26, 12.28], [-4.84, 1.55, 13.1], [-7.25, 4.48, 13.1], [-6.31, 2.77, 13.93], [-5.78, 5.69, 13.93], [-8.2, 4.34, 15.0], [-8.72, 1.41, 15.0], [-4.84, 5.55, 15.82], [-7.25, 2.63, 15.82], [-6.31, 0.92, 16.65], [-5.78, 3.84, 16.65], [-8.2, 2.49, 17.72], [-8.72, 5.41, 17.72], [-4.84, 3.7, 18.54], [-7.25, 0.78, 18.54], [-6.31, 4.92, 19.37], [-5.78, 1.99, 19.37], [-8.2, 0.64, 20.44], [-8.72, 3.56, 20.44], [-4.84, 1.85, 21.26], [-7.25, 4.77, 21.26], [-6.31, 3.07, 22.09], [-5.78, 0.14, 22.09], [-8.2, 4.63, 23.16], [-8.72, 1.71, 23.16], [0.0, 0.0, 23.98], [-7.25, 2.92, 23.98], [-6.31, 1.22, 24.81], [-5.78, 4.14, 24.81], [-4.26, 5.5, 49.16], [-4.3, 2.91, 48.74], [-6.92, 4.07, 48.78], [-6.54, 1.02, 48.74], [-7.53, 5.56, 47.9], [-5.94, 2.64, 46.71], [-5.98, 5.51, 46.39], [-3.5, 4.18, 46.42], [-3.6, 1.17, 46.44], [-4.34, 5.57, 45.37], [-7.57, 5.57, 44.14], [-5.15, 1.19, 44.14], [-5.15, 4.11, 44.14], [-2.73, 5.58, 44.14], [-5.96, 2.65, 42.9], [-4.32, 2.65, 41.87], [-6.75, 4.09, 41.86], [-6.74, 1.22, 41.85], [-4.34, 5.57, 41.61], [-7.58, 5.58, 40.4], [-5.95, 5.55, 39.53], [-3.55, 4.07, 39.53], [-3.53, 1.23, 39.52], [-5.96, 2.65, 38.98], [-4.34, 5.57, 37.37], [-4.35, 2.68, 36.82], [-6.75, 4.15, 36.82], [-6.77, 1.14, 36.83], [-7.56, 5.57, 35.95], [-5.96, 2.65, 34.74], [-5.98, 5.58, 34.48], [-3.55, 4.14, 34.49], [-3.56, 1.15, 34.5], [-4.34, 5.57, 33.45], [-7.57, 5.57, 32.22], [-5.15, 1.19, 32.22], [-5.15, 4.11, 32.22], [-2.73, 5.58, 32.22], [-5.98, 2.65, 30.95], [-4.33, 2.62, 29.95], [-6.74, 4.09, 29.93], [-6.8, 1.24, 29.94], [-4.37, 5.59, 29.63], [-7.62, 5.54, 28.4], [-5.97, 5.74, 27.66], [-3.62, 4.04, 27.58], [-3.48, 1.23, 27.55], [-5.95, 2.61, 27.13], [-9.09, 2.58, 49.16], [-9.14, 5.83, 48.74], [-2.08, 1.14, 48.78], [-1.7, 3.94, 48.74], [-2.69, 2.63, 47.9], [-1.11, 5.57, 46.71], [-1.14, 2.58, 46.39], [-8.33, 1.25, 46.42], [-8.43, 4.09, 46.44], [-9.17, 2.65, 45.37], [-2.73, 2.65, 44.14], [-0.31, 4.11, 44.14], [-0.31, 1.19, 44.14], [-7.57, 2.65, 44.14], [-1.12, 5.58, 42.9], [-9.16, 5.57, 41.87], [-1.92, 1.16, 41.86], [-1.91, 4.14, 41.85], [-9.17, 2.65, 41.61], [-2.74, 2.65, 40.4], [-1.12, 2.63, 39.53], [-8.39, 1.15, 39.53], [-8.37, 4.16, 39.52], [-1.13, 5.58, 38.98], [-9.17, 2.64, 37.37], [-9.18, 5.6, 36.82], [-1.91, 1.23, 36.82], [-1.93, 4.06, 36.83], [-2.72, 2.65, 35.95], [-1.13, 5.57, 34.74], [-1.14, 2.66, 34.48], [-8.38, 1.21, 34.49], [-8.39, 4.08, 34.5], [-9.18, 2.65, 33.45], [-2.73, 2.65, 32.22], [-0.31, 4.11, 32.22], [-0.31, 1.19, 32.22], [-7.57, 2.65, 32.22], [-1.12, 5.57, 30.95], [-9.17, 5.52, 29.93], [-1.9, 1.15, 29.92], [-1.96, 4.15, 29.96], [-9.18, 2.63, 29.57], [-2.77, 2.66, 28.46], [-1.14, 2.8, 27.66], [-8.54, 1.01, 27.52], [-8.22, 4.05, 27.52], [-1.29, 5.56, 27.12]], "relaxed_positions_A": [[-3.37, 4.04, 6.84], [-3.89, 1.11, 6.84], [0.0, 5.25, 7.66], [-2.42, 2.33, 7.66], [-1.47, 0.62, 8.49], [-0.95, 3.55, 8.49], [-3.37, 2.19, 9.56], [-3.89, 5.11, 9.56], [0.0, 3.4, 10.38], [-2.42, 0.48, 10.38], [-1.47, 4.62, 11.21], [-0.95, 1.69, 11.21], [-3.37, 0.34, 12.28], [-3.89, 3.26, 12.28], [0.0, 1.55, 13.1], [-2.42, 4.48, 13.1], [-1.47, 2.77, 13.93], [-0.95, 5.69, 13.93], [-3.37, 4.34, 15.0], [-3.89, 1.41, 15.0], [0.0, 5.55, 15.82], [-2.42, 2.63, 15.82], [-1.47, 0.92, 16.65], [-0.95, 3.84, 16.65], [-3.37, 2.49, 17.72], [-3.89, 5.41, 17.72], [0.0, 3.7, 18.54], [-2.42, 0.78, 18.54], [-1.47, 4.92, 19.37], [-0.95, 1.99, 19.37], [-3.36, 0.63, 20.47], [-3.9, 3.55, 20.47], [-0.02, 1.9, 21.25], [-2.47, 4.76, 21.34], [-1.52, 3.04, 22.14], [-0.94, 0.13, 21.99], [-3.37, 4.62, 23.33], [-3.89, 1.7, 23.34], [-4.91, -0.04, 24.18], [-2.34, 2.89, 24.14], [-1.41, 1.19, 24.71], [-0.96, 4.26, 24.7], [-8.2, 4.04, 6.84], [-8.72, 1.11, 6.84], [-4.84, 5.25, 7.66], [-7.25, 2.33, 7.66], [-6.31, 0.62, 8.49], [-5.78, 3.55, 8.49], [-8.2, 2.19, 9.56], [-8.72, 5.11, 9.56], [-4.84, 3.4, 10.38], [-7.25, 0.48, 10.38], [-6.31, 4.62, 11.21], [-5.78, 1.69, 11.21], [-8.2, 0.34, 12.28], [-8.72, 3.26, 12.28], [-4.84, 1.55, 13.1], [-7.25, 4.48, 13.1], [-6.31, 2.77, 13.93], [-5.78, 5.69, 13.93], [-8.2, 4.34, 15.0], [-8.72, 1.41, 15.0], [-4.84, 5.55, 15.82], [-7.25, 2.63, 15.82], [-6.31, 0.92, 16.65], [-5.78, 3.84, 16.65], [-8.2, 2.49, 17.72], [-8.72, 5.41, 17.72], [-4.84, 3.7, 18.54], [-7.25, 0.78, 18.54], [-6.31, 4.92, 19.37], [-5.78, 1.99, 19.37], [-8.19, 0.68, 20.46], [-8.73, 3.6, 20.45], [-4.8, 1.83, 21.34], [-7.22, 4.82, 21.26], [-6.33, 3.05, 22.0], [-5.73, 0.11, 22.15], [-8.19, 4.65, 23.15], [-8.75, 1.73, 23.15], [-0.03, -0.01, 23.85], [-7.24, 2.91, 23.87], [-6.31, 1.33, 24.7], [-5.85, 4.11, 24.72], [-4.26, 5.51, 48.97], [-4.3, 2.91, 48.55], [-6.92, 4.07, 48.59], [-6.54, 1.03, 48.55], [-7.53, 5.56, 47.71], [-5.94, 2.65, 46.52], [-5.98, 5.51, 46.21], [-3.5, 4.18, 46.23], [-3.6, 1.17, 46.25], [-4.34, 5.58, 45.19], [-7.57, 5.58, 43.95], [-5.15, 1.19, 43.95], [-5.15, 4.12, 43.95], [-2.73, 5.58, 43.95], [-5.96, 2.66, 42.71], [-4.32, 2.65, 41.68], [-6.75, 4.1, 41.67], [-6.74, 1.23, 41.66], [-4.34, 5.58, 41.42], [-7.58, 5.58, 40.22], [-5.95, 5.56, 39.34], [-3.55, 4.08, 39.35], [-3.53, 1.24, 39.33], [-5.96, 2.66, 38.79], [-4.34, 5.58, 37.19], [-4.35, 2.68, 36.63], [-6.75, 4.16, 36.63], [-6.77, 1.15, 36.64], [-7.56, 5.58, 35.76], [-5.96, 2.65, 34.55], [-5.98, 5.59, 34.29], [-3.55, 4.14, 34.3], [-3.56, 1.16, 34.31], [-4.34, 5.58, 33.26], [-7.57, 5.58, 32.03], [-5.15, 1.19, 32.03], [-5.15, 4.12, 32.03], [-2.73, 5.58, 32.03], [-5.97, 2.66, 30.8], [-4.33, 2.63, 29.76], [-6.73, 4.09, 29.74], [-6.78, 1.25, 29.75], [-4.36, 5.59, 29.47], [-7.6, 5.56, 28.25], [-5.96, 5.71, 27.45], [-3.61, 4.04, 27.37], [-3.49, 1.23, 27.34], [-6.0, 2.63, 27.12], [-9.09, 2.59, 48.97], [-9.14, 5.84, 48.55], [-2.08, 1.15, 48.59], [-1.7, 3.95, 48.55], [-2.69, 2.64, 47.71], [-1.11, 5.58, 46.52], [-1.14, 2.59, 46.21], [-8.33, 1.26, 46.23], [-8.43, 4.1, 46.25], [-9.17, 2.65, 45.19], [-2.73, 2.66, 43.95], [-0.31, 4.12, 43.95], [-0.31, 1.19, 43.95], [-7.57, 2.66, 43.95], [-1.12, 5.58, 42.71], [-9.16, 5.58, 41.68], [-1.92, 1.17, 41.67], [-1.91, 4.15, 41.66], [-9.17, 2.66, 41.42], [-2.74, 2.66, 40.22], [-1.12, 2.64, 39.34], [-8.39, 1.16, 39.35], [-8.37, 4.16, 39.33], [-1.13, 5.58, 38.79], [-9.17, 2.65, 37.19], [-9.18, 5.61, 36.63], [-1.91, 1.23, 36.63], [-1.93, 4.07, 36.64], [-2.72, 2.65, 35.76], [-1.13, 5.58, 34.55], [-1.14, 2.67, 34.29], [-8.38, 1.22, 34.3], [-8.39, 4.09, 34.31], [-9.18, 2.66, 33.26], [-2.73, 2.66, 32.03], [-0.31, 4.12, 32.03], [-0.31, 1.19, 32.03], [-7.57, 2.66, 32.03], [-1.12, 5.58, 30.8], [-9.17, 5.54, 29.76], [-1.9, 1.15, 29.73], [-1.95, 4.17, 29.75], [-9.19, 2.65, 29.45], [-2.77, 2.66, 28.27], [-1.14, 2.78, 27.45], [-8.5, 1.07, 27.39], [-8.27, 4.1, 27.37], [-1.22, 5.57, 27.11]], "largest_force_eV_per_A": 0.061}, "run_times": ["structure search with the learned potential PET-MAD and D3 (180 atoms): 396 s on 16 vCPUs (AMD EPYC).", "r²SCAN+rVV10 potentials and edges of a bulk crystal in our DFT code, 2 runs (6 to 24 atoms): 6 s each on 16 vCPUs (AMD EPYC).", "HSE06 band edges of a bulk crystal in our DFT code (6 atoms): 20 s on 16 vCPUs (Intel Xeon).", "HSE06 band edges of a bulk crystal in our DFT code (24 atoms): 8 s on 60 vCPUs (AMD EPYC).", "r²SCAN+rVV10 relaxation of a slab in our DFT code, 4 runs (84 to 180 atoms): 76 to 3,745 s each on 16 vCPUs (AMD EPYC).", "r²SCAN+rVV10 single point of a slab in our DFT code, 3 runs (84 to 180 atoms): 44 to 868 s each on 16 vCPUs (AMD EPYC)."]}